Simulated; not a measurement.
{"subject": "Segregation of Cu to the Σ9 (114)[1-10] symmetric tilt boundary of Rh (fcc)", "series": ["Guests at the Σ9 (114)[1-10] symmetric tilt boundary of Rh (fcc), in which the guest changes", "Cu at the grain boundaries of Rh (fcc), in which the boundary changes", "Cu at the Σ9 (114)[1-10] symmetric tilt boundary of fcc metals, in which the host changes"], "method": "Plane-wave PAW r²SCAN, at a cutoff of 450 eV, with no spin–orbit coupling, zero-point energy or entropy. The periodic cell has 216 sites and one guest for every 1.23 nm² of the boundary, 10.7 Å from its images. Its size is fixed, and its second boundary, whose atoms are held, is 12.3 Å away. The learned potential PET-MAD proposed forms at the boundary from 23 starts. r²SCAN relaxed 7 of those forms, mostly the likeliest to be lowest. The perfect crystal, in a cell of 108 sites, was searched likewise. The starts had the guest both on sites and in holes, and an atom that it replaces goes to the perfect crystal. A guest beside a vacancy wasn't tried, and a large one may lie lower there. Relaxations ran to 0.015 eV/Å, looser than the program's default, on 4 k-points with a Gaussian smearing of 0.25 eV. Each energy is a single point on 20 k-points, at a smearing of 0.15 eV, with a search for lower electronic states, extrapolated to no smearing. In those the program solves a few k-points and interpolates to the rest, which isn't its default, and the search's trials take a coarser mesh. The other cells' meshes are about as dense. The other methods are such single points on r²SCAN's lowest structures, scaled to their own volume of Rh: PBEsol (360 eV, lengths × 0.9943) and RPBE (360 eV, lengths × 1.0142). Neighbours are an element's atoms up to 1.25 times as far as its nearest. A segregation energy is a form's energy less that of the guest's lowest form in the perfect crystal, so a negative one means that the boundary binds it. Whether the guest would dissolve or precipitate isn't tested.", "known_errors": "In our tests on 14 cases in metals, twice the area moved the lowest segregation energy by 0.04 eV on average (6% of the mean size, and at most 0.20 eV), and the change in the work of separation by 0.05 eV on average (5% of the mean size, and at most 0.39 eV). Harder searches on other potentials found a form over 0.05 eV lower, in the bulk or at the boundary, in none of 40 random cases, and on the faces in 1 of 40.", "lab_check": "This sort missed its lab check, of segregation energies in metals. Differences between guests' enthalpies in one metal were off by 0.43 eV, or 139% of their measured size. The median of three of our higher-energy boundaries stood for a polycrystal. Ours is the lowest site's energy at 0 K, while a measurement is made hot, and averages over many sites.", "clean_boundary": {"method": "r²SCAN", "crystal": "fcc", "sigma": 9, "disorientation_deg": 38.94, "energy_J_m2": 1.258, "excess_volume_A": 0.16, "work_of_separation_J_m2": 4.35, "roomiest_hole_radius_A": 2.01, "roomiest_hole_radius_in_the_bulk_A": 1.9, "repeat_in_coincidence_cells": 1, "found_by": "A search of 1,774 trials on interatomic potentials, ranked by the learned PET-MAD, varied the grains' slide, the boundary's number of atoms and its repeat, at the crystal's composition. r²SCAN relaxed the lowest candidates, and this is the lowest of those that ended soundly, or the simplest that ties with it. Another form lies within 3% of its energy."}, "in_the_perfect_crystal": [{"form": "in place of Rh", "r²SCAN": {"site_without_the_guest": {"neighbours": "12 Rh at a mean 2.69 Å", "Voronoi_volume_A3": 13.7}, "guest_to_neighbours_A": {"Rh": [2.68, 2.68, 2.68, 2.68, 2.68, 2.68, 2.68, 2.68, 2.68, 2.68, 2.68, 2.68]}, "guest_Voronoi_volume_A3": 13.6, "largest_move_of_the_host_A": 0.01, "guest_Bader_charge_e": 0.24}}], "at_the_boundary": [{"form": "in place of Rh, 1.7 Å from the plane", "such_places_per_nm2": 6.53, "r²SCAN": {"site_without_the_guest": {"neighbours": "12 Rh at a mean 2.69 Å", "Voronoi_volume_A3": 13.7}, "guest_to_neighbours_A": {"Rh": [2.56, 2.56, 2.6, 2.6, 2.64, 2.65, 2.7, 2.7, 2.71, 2.71, 2.8, 2.92]}, "guest_Voronoi_volume_A3": 13.5, "largest_move_of_the_host_A": 0.04, "guest_Bader_charge_e": 0.21, "segregation_energy_eV": -0.25}}, {"form": "in place of Rh, on the plane", "such_places_per_nm2": 6.53, "r²SCAN": {"site_without_the_guest": {"neighbours": "12 Rh at a mean 2.71 Å", "Voronoi_volume_A3": 14.0}, "guest_to_neighbours_A": {"Rh": [2.55, 2.55, 2.59, 2.59, 2.67, 2.67, 2.71, 2.71, 2.85, 2.85, 2.85, 2.86]}, "guest_Voronoi_volume_A3": 13.9, "largest_move_of_the_host_A": 0.04, "guest_Bader_charge_e": 0.22, "segregation_energy_eV": -0.23}}, {"form": "in place of Rh, 0.7 Å from the plane", "such_places_per_nm2": 6.53, "r²SCAN": {"site_without_the_guest": {"neighbours": "11 Rh at a mean 2.67 Å", "Voronoi_volume_A3": 13.9}, "guest_to_neighbours_A": {"Rh": [2.56, 2.56, 2.57, 2.59, 2.6, 2.6, 2.68, 2.68, 2.7, 2.71, 2.99]}, "guest_Voronoi_volume_A3": 13.8, "largest_move_of_the_host_A": 0.03, "guest_Bader_charge_e": 0.22, "segregation_energy_eV": -0.19}}, {"form": "in place of Rh, 3.2 Å from the plane (the tightest site)", "such_places_per_nm2": 6.53, "r²SCAN": {"site_without_the_guest": {"neighbours": "11 Rh at a mean 2.64 Å", "Voronoi_volume_A3": 13.6}, "guest_to_neighbours_A": {"Rh": [2.56, 2.61, 2.61, 2.61, 2.61, 2.61, 2.61, 2.62, 2.66, 2.7, 2.7]}, "guest_Voronoi_volume_A3": 13.5, "largest_move_of_the_host_A": 0.03, "guest_Bader_charge_e": 0.22, "segregation_energy_eV": -0.19}}, {"form": "in place of Rh, 2.2 Å from the plane", "such_places_per_nm2": 6.53, "r²SCAN": {"site_without_the_guest": {"neighbours": "11 Rh at a mean 2.65 Å", "Voronoi_volume_A3": 13.7}, "guest_to_neighbours_A": {"Rh": [2.56, 2.59, 2.59, 2.61, 2.61, 2.65, 2.65, 2.66, 2.67, 2.69, 2.69]}, "guest_Voronoi_volume_A3": 13.6, "largest_move_of_the_host_A": 0.03, "guest_Bader_charge_e": 0.23, "segregation_energy_eV": -0.18}}, {"form": "in place of Rh, 2.2 Å from the plane (the roomiest site)", "such_places_per_nm2": 6.53, "r²SCAN": {"site_without_the_guest": {"neighbours": "13 Rh at a mean 2.81 Å", "Voronoi_volume_A3": 15.2}, "guest_to_neighbours_A": {"Rh": [2.67, 2.67, 2.74, 2.78, 2.82, 2.82, 2.83, 2.83, 2.85, 2.85, 2.85, 2.85, 2.98]}, "guest_Voronoi_volume_A3": 15.2, "largest_move_of_the_host_A": 0.03, "guest_Bader_charge_e": 0.26, "segregation_energy_eV": -0.17}}], "lowest_form": {"segregation_energy_eV": {"r²SCAN": -0.25, "PBEsol": -0.26, "RPBE": -0.22}, "agreement": "The methods agree on the sign. In r²SCAN, PBEsol and RPBE the boundary binds the guest. They span 0.04 eV, or 15% of the largest."}, "cohesion": {"method": "The cell is parted at the weakest cut that was found for the clean boundary (others may be as weak) by 13 Å of vacuum, with a dipole correction, and relaxed. The change in the work of separation is the guest's energy on the faces less that in its lowest form at the boundary (Rice and Wang's measure), so a positive one strengthens it and a negative one embrittles it. This is ideal brittle parting, with no plasticity, and it matters only as far as the guest gathers there. r²SCAN relaxed 6 of the potential's forms on the faces.", "lab_check": "This sort passed its lab check, of the sign of a guest's effect on cohesion in metals. Most of those measurements are loose, and the size of the change is unchecked.", "doubts": ["Some of these results are doubtful; see the notes after them."], "with_the_guest_in_its_lowest_form_on_or_just_under_either_face": {"form": "in place of Rh, in the outermost plane of a face", "r²SCAN": {"site_without_the_guest": {"neighbours": "7 Rh at a mean 2.66 Å"}, "guest_to_neighbours_A": {"Rh": [2.52, 2.52, 2.64, 2.64, 2.71, 2.71, 2.88]}, "largest_move_of_the_host_A": 0.04, "guest_Bader_charge_e": 0.13, "change_in_work_function_eV": -0.03, "segregation_energy_eV": -0.64}, "change_in_work_of_separation_eV_per_guest": {"r²SCAN": -0.39, "PBEsol": -0.46, "RPBE": -0.41}, "at_this_coverage": {"r²SCAN": {"J_m2": -0.05, "percent_of_the_clean_work": -1.2}}, "agreement": "The methods agree on the sign. In r²SCAN, PBEsol and RPBE it lowers the work of separation of the boundary. They span 0.07 eV, or 15% of the largest."}, "with_the_guest_left_where_that_cut_finds_it": {"form": "in place of Rh, 0.5 Å beneath the outermost plane of a face, though open to the vacuum", "r²SCAN": {"site_without_the_guest": {"neighbours": "7 Rh at a mean 2.63 Å"}, "guest_to_neighbours_A": {"Rh": [2.57, 2.57, 2.59, 2.59, 2.62, 2.7, 2.7]}, "largest_move_of_the_host_A": 0.03, "guest_Bader_charge_e": 0.15, "change_in_work_function_eV": -0.01, "segregation_energy_eV": -0.53}, "change_in_work_of_separation_eV_per_guest": {"r²SCAN": -0.28, "PBEsol": -0.37, "RPBE": -0.31}, "at_this_coverage": {"r²SCAN": {"J_m2": -0.04, "percent_of_the_clean_work": -0.8}}, "agreement": "The methods agree on the sign. In r²SCAN, PBEsol and RPBE it lowers the work of this parting, which isn't the easiest. They span 0.09 eV, or 24% of the largest."}, "notes_on_the_results": {"doubts": ["In r²SCAN, on the faces, the cell without the guest is magnetic, which may be an artefact.", "So its faces are metastable, and the value of a guest that disturbs them is unsure by up to about 0.5 eV."]}}, "structure": {"about": "The lowest form at the boundary, relaxed in r²SCAN, in Å, from the guest outwards. The boundary is normal to z.", "cell": [[10.75, 0.0, 0.0], [5.375, 11.402, 0.0], [0.0, 0.0, 24.504]], "atoms": "Cu 0.00 0.00 0.00; Rh 1.33 -1.44 1.65; Rh -1.34 -1.44 1.65; Rh 1.34 1.70 -1.45; Rh -1.34 1.70 -1.45; Rh 1.34 -0.90 -2.09; Rh -1.34 -0.90 -2.09; Rh 1.34 2.08 1.08; Rh -1.34 2.08 1.08; Rh 2.71 -0.01 0.01; Rh -2.71 -0.01 0.01; Rh 0.00 -2.76 -0.49; Rh 0.00 0.77 2.81; Rh 0.00 0.99 -3.57; Rh -2.68 -2.74 -0.48; Rh 2.68 -2.74 -0.48; Rh 2.69 0.76 2.83; Rh -2.69 0.76 2.83; Rh 0.00 -1.53 3.96; Rh 0.00 -3.58 2.37; Rh -1.34 4.15 -0.49; Rh 1.34 4.15 -0.49; Rh 0.00 3.60 -2.70; Rh 2.68 0.99 -3.58; Rh -2.68 0.99 -3.58; Rh 0.00 4.22 1.81; Rh 4.03 -1.46 1.69; Rh -4.03 -1.46 1.69; Rh 4.03 1.71 -1.46; Rh -4.03 1.71 -1.46; Rh 0.00 -1.48 -4.38; Rh 4.03 -0.90 -2.11; Rh -4.03 -0.90 -2.11; Rh 1.34 -3.36 -2.90; Rh -1.34 -3.36 -2.90; Rh 4.03 2.09 1.08; Rh -4.03 2.09 1.08; Rh 2.68 -1.54 3.98; Rh -2.68 -1.54 3.98; Rh 2.68 -3.59 2.39; Rh -2.68 -3.59 2.39; Rh -1.34 2.96 3.98; Rh 1.34 2.97 3.98; Rh 1.34 -4.96 0.67; Rh -1.35 -4.96 0.67; Rh 2.68 3.60 -2.70; Rh -2.68 3.60 -2.70; Rh -1.34 0.46 5.12; Rh 1.34 0.46 5.12; Rh 2.68 4.22 1.81; Rh -2.69 4.22 1.81; Rh 2.69 -1.48 -4.39; Rh -2.69 -1.48 -4.39; Rh -5.37 -0.01 0.01; Rh 0.00 -5.26 -1.63; Rh 4.03 4.15 -0.50; Rh 1.34 2.89 -4.88; Rh -1.34 2.89 -4.88; Rh -4.03 -3.36 -2.91; Rh 1.34 0.40 -5.86; Rh -1.34 0.40 -5.86; Rh -5.37 -2.75 -0.48; Rh 5.37 0.76 2.82; Rh 2.69 -5.25 -1.63; Rh -2.69 -5.25 -1.63; Rh 0.00 -3.97 4.92; Rh 4.03 2.96 3.97; Rh -4.03 -4.96 0.67; Rh 0.00 -3.95 -5.18; Rh 4.03 0.46 5.12; Rh -4.03 0.46 5.12; Rh 5.37 0.99 -3.59; Rh 1.34 -2.08 6.18; Rh -1.34 -2.08 6.18; Rh 1.34 -5.69 3.45; Rh -1.34 -5.69 3.45; Rh 0.00 2.36 6.39; Rh -5.38 -1.54 3.98; Rh 2.68 -3.98 4.93; Rh -2.69 -3.98 4.93; Rh -5.38 -3.60 2.39; Rh 1.34 5.55 -3.88; Rh -1.34 5.55 -3.88; Rh 4.03 2.90 -4.88; Rh 5.37 3.61 -2.70; Rh 2.68 -3.96 -5.18; Rh -2.69 -3.96 -5.18; Rh 5.37 4.22 1.81; Rh -5.38 -1.48 -4.39; Rh 1.34 -2.06 -6.67; Rh -1.34 -2.06 -6.67; Rh 4.03 0.40 -5.86; Rh -4.03 0.40 -5.86; Rh 2.69 2.36 6.39; Rh -2.69 2.36 6.39; Rh 0.00 -0.14 7.37; Rh 0.00 4.82 5.58; Rh 0.00 2.29 -7.14; Rh 4.03 -2.08 6.18; Rh -4.03 -2.08 6.18; Rh -5.38 -5.25 -1.63; Rh 0.00 4.84 -6.07; Rh -4.03 -5.69 3.46; Rh -2.69 -0.14 7.37; Rh 2.69 -0.14 7.37; Rh -2.69 4.82 5.58; Rh 2.69 4.82 5.58; Rh 4.03 5.54 -3.88; Rh 6.72 4.15 -0.50; Rh 2.69 2.29 -7.14; Rh -2.69 2.29 -7.14; Rh 4.03 -2.06 -6.66; Rh -4.03 -2.06 -6.66; Rh -6.72 -3.36 -2.91; Rh 2.69 4.84 -6.07; Rh -2.69 4.84 -6.07; Rh 0.00 -0.20 -8.28; Rh -5.38 -3.98 4.93; Rh 6.72 2.96 3.97; Rh -6.72 -4.96 0.67; Rh -5.38 -3.95 -5.18; Rh 1.34 -4.70 7.06; Rh -1.34 -4.70 7.06; Rh 5.37 2.36 6.39; Rh 2.68 -0.21 -8.28; Rh -2.69 -0.21 -8.28; Rh 1.34 -4.67 -7.31; Rh -1.34 -4.67 -7.31; Rh 6.72 2.90 -4.88; Rh 0.00 -2.80 8.36; Rh 1.34 1.76 8.67; Rh -1.34 1.76 8.67; Rh 1.34 4.23 7.86; Rh -1.34 4.23 7.86; Rh -5.38 -0.14 7.37; Rh 5.38 4.82 5.58; Rh 2.69 -2.80 8.36; Rh -2.69 -2.80 8.36; Rh 5.37 2.29 -7.14; Rh 0.00 -2.95 -8.78; Rh -4.03 -4.70 7.06; Rh 1.34 4.30 -8.27; Rh -1.35 4.30 -8.27; Rh 5.37 4.84 -6.07; Rh -6.72 -5.69 3.46; Rh 6.72 5.54 -3.88; Rh -4.03 -4.67 -7.31; Rh 2.69 -2.95 -8.78; Rh -2.69 -2.95 -8.78; Rh 1.34 -0.86 9.55; Rh -1.34 -0.86 9.55; Rh 4.03 1.76 8.66; Rh -4.03 1.76 8.66; Rh 1.34 2.01 -9.43; Rh -1.34 2.01 -9.43; Rh 4.03 4.23 7.86; Rh -5.38 -0.21 -8.28; Rh 4.03 4.30 -8.27; Rh -5.38 -2.80 8.36; Rh 4.03 -0.86 9.55; Rh -4.03 -0.86 9.55; Rh 4.03 2.01 -9.43; Rh -4.03 2.01 -9.43; Rh 1.34 -1.48 -10.45; Rh -1.34 -1.48 -10.45; Rh -5.38 -2.95 -8.78; Rh 0.00 -5.30 9.34; Rh 0.00 3.65 10.15; Rh -6.72 -4.70 7.06; Rh 0.00 1.04 10.80; Rh -6.72 -4.67 -7.31; Rh 2.69 -5.30 9.34; Rh -2.69 -5.30 9.34; Rh 2.69 3.65 10.15; Rh -2.69 3.65 10.15; Rh 1.34 -5.04 -9.85; Rh -1.34 -5.04 -9.85; Rh 2.69 1.04 10.80; Rh -2.69 1.04 10.80; Rh 6.72 4.23 7.86; Rh 0.00 0.66 -11.17; Rh 1.34 -3.40 10.62; Rh -1.34 -3.40 10.62; Rh 4.03 -1.48 -10.45; Rh -4.03 -1.48 -10.45; Rh 0.00 4.22 -10.58; Rh 6.72 4.30 -8.27; Rh 2.69 0.66 -11.17; Rh -2.69 0.66 -11.17; Rh 2.69 4.22 -10.58; Rh -2.69 4.22 -10.58; Rh -4.03 -5.04 -9.85; Rh 0.00 -1.40 11.75; Rh -4.03 -3.40 10.62; Rh -5.37 -5.30 9.34; Rh 5.37 3.65 10.15; Rh 5.37 1.04 10.80; Rh 2.69 -1.40 11.75; Rh -2.69 -1.40 11.75; Rh 0.00 -3.70 -11.59; Rh 5.37 0.66 -11.17; Rh 2.69 -3.70 -11.59; Rh -2.69 -3.70 -11.59; Rh 5.37 4.22 -10.58; Rh 1.34 2.75 -12.24; Rh -1.34 2.75 -12.24; Rh -6.72 -5.04 -9.85; Rh -5.38 -1.40 11.75; Rh -6.72 -3.40 10.62; Rh 1.34 5.50 11.77; Rh -1.35 5.50 11.77; Rh 4.03 2.75 -12.24; Rh -4.03 2.75 -12.24; Rh -5.38 -3.70 -11.59; Rh 4.03 5.50 11.77; Rh 6.72 5.50 11.77"}, "run_times": ["relaxations with the learned potential PET-MAD, which propose the guest's sites, 3 runs (108 to 216 atoms): 116 to 315 s each on 16 vCPUs (AMD EPYC).", "r²SCAN relaxation, 3 runs (108 to 109 atoms): 100 to 197 s each on 8 vCPUs (AMD EPYC).", "r²SCAN single point, with a search for lower electronic states, in the DFT code, 12 runs (108 to 216 atoms): 33 to 393 s each on one H200.", "PBEsol stresses of the perfect crystal, for its lattice, in the DFT code (1 atoms): 6 s on 16 vCPUs (AMD EPYC).", "PBEsol single point, with a search for lower electronic states, in the DFT code, 2 runs (108 atoms): 144 to 349 s each on 8 vCPUs (AMD EPYC).", "RPBE stresses of the perfect crystal, for its lattice, in the DFT code (1 atoms): 5 s on 16 vCPUs (AMD EPYC).", "RPBE single point, with a search for lower electronic states, in the DFT code, 2 runs (108 atoms): 247 to 345 s each on 8 vCPUs (AMD EPYC).", "r²SCAN relaxation, 9 runs (216 atoms): 187 to 419 s each on 16 vCPUs (AMD EPYC).", "r²SCAN single point, with a search for lower electronic states, in the DFT code (216 atoms): 1,462 s on 32 vCPUs (Intel Xeon).", "PBEsol single point, with a search for lower electronic states, in the DFT code, 5 runs (216 atoms): 39 to 54 s each on one H200.", "RPBE single point, with a search for lower electronic states, in the DFT code, 5 runs (216 atoms): 38 to 58 s each on one H200.", "r²SCAN relaxation, 8 runs (216 to 217 atoms): 48 to 66 s each on one H200."]}